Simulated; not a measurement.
{"material": "Fm-3m CrN(100) on I4₁/amd HfSiO₄(110)", "family": "junctions of semiconductors and insulators", "design": {"substrate": "HfSiO4", "film": "CrN", "fit": 1}, "method": "One abrupt interface between two stoichiometric slabs in vacuum, at 0 K, with the film strained to the substrate. Indices are on the axes of each space group's standard setting. Each crystal was relaxed beforehand in r²SCAN+rVV10 in VASP. The learned potential PET-MAD ranked its faces and endings, and with D3 chose the arrangement, and but for magnetic metals and some other magnets set the film's thinning and inner displacements and each slab's far face, which DFT holds as they are. r²SCAN+rVV10 in our DFT code (PAW, 480 eV, dipole correction) relaxed up to 6 Å on each side of the interface, and the same atoms of each slab alone, for up to three pairs of endings. The values are those of the pair with the highest work of separation less the cost of its two cuts, which is the potential's less what the bare slabs gain in DFT. Band edges are those of the unstrained bulk crystals in HSE06, plus any spin–orbit shift from r²SCAN in VASP, lined up by the atoms' potentials in each slab's middle, and followed to the interface along any field there.", "check_against_measurements": {"summary": "The valence offsets were compared with published measurements on 103 pairs, whatever face was measured, and the conduction offsets on 40, many of them derived from measured gaps. They were 0.91 and 0.93 eV off (root mean square). Half of the valence offsets were within 0.38 eV, but 19 missed by over 1 eV, and the worst by 3.9 eV. Sorted afterwards, those with a face that is said to be made neutral by a partly filled plane, or with a warning of a field, did no better than predicting no change, and those with a gap of over 6 eV were about 1.2 eV off. The work and the dipole are unchecked. About a fifth of the library was added after this comparison: most of its magnets, ordered alloys and semimetals, every crystal of over 24 atoms, and those with Pr, Nd or a noble gas.", "properties": {"valence offset": {"bar": "missed, with a mean error in a change of 0.92 eV, against a bar of 0.35 and 1.76 for predicting no change", "least_change_taken_as_resolved": "0.95 eV"}, "conduction offset": {"bar": "missed, with a mean error in a change of 0.70 eV, against a bar of 0.35 and 1.42 for predicting no change", "least_change_taken_as_resolved": "0.95 eV"}}}, "known_limit": "Our DFT code often warns that a k-mesh, which is shifted off Γ, lacks the crystal's symmetry. For 107 bulk crystals with that warning, the HSE06 gaps were within 0.1 eV of VASP's. Its effect on the slabs is untested.", "warnings": ["Real CrN has another antiferromagnetic order than this one.", "HSE06 can miss a magnet's gap by over 1 eV. It makes those of iron(III)'s and chromium(III)'s oxides too wide, and those of manganese(II)'s compounds too narrow.", "Nothing tests how far the two crystals would react in time, or whether this interface could be grown. Other faces, endings or oxygen contents can give very different values."], "substrate": {"formula": "HfSiO4", "space_group": "I4_1/amd", "lattice_lengths_A": [6.557, 6.557, 5.963], "face": "(110)", "cells_in_the_ending": 1, "outer_planes_before_relaxing": "O₂, HfSi at 0.9 Å, O₂ at 1.7 Å, O₂ at 2.3 Å", "on_the_relaxed_bare_face": "each element's outermost atom lies at a depth of 0.0 Å for O, 0.8 Å for Si and 1.0 Å for Hf", "hse06_gap_eV": 7.29, "r2scan_rvv10_gap_without_spin_orbit_coupling_eV": 6.06, "spin_orbit_coupling_included": true, "bare_ionisation_energy_eV": 9.47, "bare_electron_affinity_eV": 2.18}, "film": {"formula": "CrN", "space_group": "Fm-3m", "lattice_lengths_A": [4.15, 4.15, 4.15], "face": "(100)", "cells_in_the_ending": 1, "outer_planes_before_relaxing": "Cr₂N₂, Cr₂N₂ at 2.1 Å", "on_the_relaxed_bare_face": "each element's outermost atom lies at a depth of 0.0 Å for N and 0.1 Å for Cr", "space_group_note": "The group is that without the spins. The cell was relaxed in a magnetic order of lower symmetry.", "note": "The lattice lengths are the unstrained crystal's, and the bare levels the strained film's.", "hse06_gap_eV": 1.62, "r2scan_rvv10_gap_without_spin_orbit_coupling_eV": 0.29, "spin_orbit_coupling_included": false, "bare_ionisation_energy_eV": 5.15, "bare_electron_affinity_eV": 3.53}, "fit": "3 cells of CrN(100) on 2 of HfSiO₄(110), with [01-1] along [001], in 55.3 Å² and 228 atoms; the film is strained by +3.5% and +3.4% in the plane and −3.8% along its normal", "values": {"valence_offset_eV": 3.2, "conduction_offset_eV": -2.47, "work_of_separation_J_per_m2": 1.32, "shortest_distance_across_A": 1.89, "interface_dipole_eV": -1.12, "alignment": "straddling (type I), with the lower conduction edge in CrN and the higher valence edge in CrN"}, "standard_errors": {}, "definitions": {"valence_offset_eV": "The film's valence edge less the substrate's.", "conduction_offset_eV": "The film's conduction edge less the substrate's.", "work_of_separation_J_per_m2": "The energy to part the interface into two relaxed slabs, with the film still strained.", "shortest_distance_across_A": "The shortest distance between an atom of the substrate and one of the film.", "interface_dipole_eV": "How far joining raises the film's levels against the substrate's, from where a common vacuum level puts them."}, "search": ["the learned potential PET-MAD, with D3's dispersion, relaxed 32 placings, and has a work of separation of 1.23 J/m² for this one", "HfSiO₄ ends, before relaxing and in one cell of its face, in O₂, HfSi at 0.9 Å, O₂ at 1.7 Å, O₂ at 2.3 Å", "CrN ends, before relaxing and in one cell of its face, in Cr₂N₂, Cr₂N₂ at 2.1 Å", "the potential has no spin, and was given Al in place of Cr", "in the search, magnetic CrN kept its bulk's structure throughout"], "other_endings": [], "bonding": "shortest distance across 1.89 Å (N–Si, the film's atom first); contacts within 1.17 times their covalent radii and 0.7 Å of both atoms' shortest: N–Si 1.8 per nm² at 1.89 Å, Cr–O 7.2 per nm² at 1.96–1.99 Å, N–Hf 1.8 per nm² at 2.36 Å", "magnetism": ["bulk CrN is antiferromagnetic, with 2.8 µB on Cr, which came lowest from 3 collinear starts in VASP's r²SCAN before it was relaxed, by 23 meV for each magnetic atom; longer and non-collinear orders weren't tried, and the real crystal's may differ", "in our DFT code's spheres, which differ from VASP's, its magnetic atoms nearest the interface have 2.3 to 2.4 µB on Cr, against 2.3 µB on Cr at the bare face; inside the slab they have 2.3 µB on Cr", "CrN's cells are counted as magnetic ones, and its slab's moments needn't cancel", "with spins started as in the bulk, the joined cell has 0.0 µB, and its parts 0.0"], "moments_of_the_structures_atoms_bohr_magnetons": [-0.0, -0.0, 0.0, 0.0, -0.0, -0.0, -0.0, -0.0, 0.0, 0.0, -0.0, -0.0, -0.0, -0.0, 0.0, 0.0, -0.0, -0.0, -0.0, -0.0, 0.0, -0.0, -0.0, -0.0, -0.0, -0.0, 0.0, 0.0, -0.0, -0.0, -0.0, -0.0, 0.0, -0.0, -0.0, 0.0, 0.0, -0.0, -0.0, -0.0, 0.0, 0.0, -0.0, 0.0, -0.0, 0.0, -0.0, 0.0, -0.0, -0.0, 0.0, -0.0, -0.0, -0.0, -0.0, -0.0, 0.0, 0.0, -0.0, -0.0, -0.0, -0.0, 0.0, -0.0, -0.0, -0.0, -0.0, -0.0, 0.0, -0.0, -0.0, -0.0, -0.0, -0.0, 0.0, -0.0, -0.0, -0.0, -0.0, -0.0, 0.0, -0.0, -0.0, -0.0, -0.0, 0.0, 0.0, 0.0, -0.0, -0.0, -0.0, 0.0, 0.0, -0.0, 0.0, -0.0, 2.4, 0.01, -2.4, -0.01, 2.31, 0.04, -2.31, -0.04, 2.32, 0.0, -2.32, -0.0, 2.32, -0.0, -2.32, 0.0, 2.32, 0.0, -2.32, -0.0, 2.32, 0.0, -2.32, -0.0, 2.32, -0.0, -2.32, 0.0, 2.34, -0.01, -2.34, 0.01, 2.39, -0.01, -2.38, 0.02, 2.41, -0.04, -2.39, 0.01, 2.36, -0.01, -2.28, 0.0, 2.4, 0.01, -2.4, -0.01, 2.31, 0.04, -2.31, -0.04, 2.32, 0.0, -2.32, -0.0, 2.32, -0.0, -2.32, 0.0, 2.32, 0.0, -2.32, -0.0, 2.32, 0.0, -2.32, -0.0, 2.32, -0.0, -2.32, -0.0, 2.33, -0.0, -2.33, 0.0, 2.36, 0.0, -2.36, 0.0, 2.3, -0.01, -2.35, 0.01, 2.28, 0.0, -2.35, 0.01, 2.4, 0.01, -2.4, -0.01, 2.31, 0.04, -2.31, -0.04, 2.32, 0.0, -2.32, -0.0, 2.32, -0.0, -2.32, 0.0, 2.32, 0.0, -2.32, -0.0, 2.32, 0.0, -2.32, 0.0, 2.32, -0.0, -2.32, 0.0, 2.33, -0.01, -2.33, 0.01, 2.38, 0.0, -2.39, 0.0, 2.28, -0.01, -2.37, 0.04, 2.31, -0.02, -2.31, -0.0], "structure": {"cell_A": [[3.225, 5.015, 0.0], [-7.8, 5.015, 0.0], [0.0, 0.0, 53.76]], "symbols": "O O Hf Si O O O O Hf Si O O O O Hf Si O O O O Hf Si O O O O Hf Si O O O O Hf Si O O O O Hf Si O O O O Hf Si O O O O Hf Si O O O O Hf Si O O O O Hf Si O O O O Hf Si O O O O Hf Si O O O O Hf Si O O O O Hf Si O O O O Hf Si O O Cr N Cr N Cr N Cr N Cr N Cr N Cr N Cr N Cr N Cr N Cr N Cr N Cr N Cr N Cr N Cr N Cr N Cr N Cr N Cr N Cr N Cr N Cr N Cr N Cr N Cr N Cr N Cr N Cr N Cr N Cr N Cr N Cr N Cr N Cr N Cr N Cr N Cr N Cr N Cr N Cr N Cr N Cr N Cr N Cr N Cr N Cr N Cr N Cr N Cr N Cr N Cr N Cr N Cr N Cr N Cr N Cr N Cr N Cr N Cr N Cr N Cr N Cr N Cr N Cr N Cr N", "substrate_atoms": 96, "positions_from_the_learned_potential_A": [[-3.63, 6.09, 7.02], [-0.93, 3.93, 7.01], [-5.05, 5.01, 8.07], [-3.43, 7.52, 7.8], [-4.78, 7.23, 8.76], [0.19, 2.81, 8.77], [-6.48, 5.44, 9.45], [1.9, 4.59, 9.46], [1.61, 2.51, 10.27], [-2.29, 5.02, 10.3], [-0.13, 1.36, 11.16], [-4.44, 8.67, 11.16], [0.61, 3.65, 11.75], [-5.18, 6.38, 11.75], [-3.43, 7.52, 12.61], [-5.04, 5.02, 12.61], [-0.84, 4.57, 13.47], [-3.74, 5.46, 13.47], [-4.88, 7.96, 14.07], [0.31, 2.07, 14.07], [-2.29, 5.02, 14.93], [1.61, 2.51, 14.93], [1.47, 3.88, 15.79], [-6.05, 6.15, 15.79], [-3.29, 6.15, 16.39], [-1.28, 3.88, 16.39], [-5.04, 5.02, 17.25], [-3.43, 7.52, 17.25], [-4.74, 7.08, 18.11], [0.16, 2.95, 18.11], [-6.5, 5.46, 18.71], [1.92, 4.57, 18.71], [1.61, 2.51, 19.57], [-2.29, 5.02, 19.57], [-0.12, 1.36, 20.43], [-4.46, 8.67, 20.43], [0.68, 3.58, 21.13], [-5.25, 6.45, 21.13], [-3.51, 7.55, 21.91], [-5.14, 5.02, 21.9], [-0.76, 4.57, 22.74], [-3.82, 5.46, 22.75], [-4.76, 7.9, 23.91], [0.18, 2.13, 23.92], [-7.8, 5.02, 24.32], [-6.19, 7.52, 24.81], [1.39, 4.23, 25.0], [-5.96, 5.8, 25.0], [-1.34, 1.08, 7.02], [-3.21, 8.94, 7.01], [0.47, 5.01, 8.07], [-1.14, 2.51, 7.8], [-2.49, 2.21, 8.76], [-2.1, 7.83, 8.77], [-0.97, 5.44, 9.45], [-3.61, 4.59, 9.46], [-3.9, 2.51, 10.27], [-0.0, 0.0, 10.3], [-2.42, 6.38, 11.16], [-2.15, 3.65, 11.16], [-4.91, 3.65, 11.75], [0.33, 6.38, 11.75], [-1.14, 2.51, 12.61], [0.47, 5.02, 12.61], [-6.35, 4.57, 13.47], [1.77, 5.46, 13.47], [-2.6, 2.95, 14.07], [-1.98, 7.08, 14.07], [3.22, 5.02, 14.93], [-3.9, 2.51, 14.93], [-4.04, 3.88, 15.79], [-0.54, 6.15, 15.79], [-1.0, 1.14, 16.39], [-3.57, 8.89, 16.39], [0.47, 5.02, 17.25], [-1.14, 2.51, 17.25], [-2.45, 2.07, 18.11], [-2.13, 7.96, 18.11], [-0.98, 5.46, 18.71], [-3.59, 4.57, 18.71], [-0.68, 7.52, 19.57], [3.22, 5.02, 19.57], [-2.45, 6.38, 20.45], [-2.12, 3.65, 20.45], [-4.96, 3.7, 20.99], [0.39, 6.33, 20.99], [-1.07, 2.48, 21.91], [0.57, 5.01, 21.9], [-6.48, 4.57, 22.7], [1.9, 5.46, 22.7], [-2.6, 2.82, 23.21], [-1.98, 7.22, 23.21], [-2.29, 5.01, 23.97], [-0.68, 7.52, 24.13], [-3.58, 3.84, 25.0], [-0.99, 6.18, 25.0], [0.54, 3.7, 46.75], [-5.15, 9.14, 46.75], [-1.07, 1.19, 46.75], [-6.76, 6.63, 46.75], [-5.09, 9.23, 44.76], [-1.01, 1.29, 44.76], [-6.7, 6.72, 44.76], [0.6, 3.79, 44.76], [-0.95, 1.38, 42.77], [-6.65, 6.81, 42.77], [0.66, 3.88, 42.77], [-5.03, 9.32, 42.77], [-6.59, 6.9, 40.77], [0.72, 3.97, 40.77], [-4.97, 9.41, 40.77], [-0.89, 1.47, 40.77], [0.78, 4.07, 38.78], [-4.92, 9.5, 38.78], [-0.84, 1.56, 38.78], [-6.53, 6.99, 38.78], [-4.86, 9.59, 36.79], [-0.78, 1.65, 36.79], [-6.47, 7.08, 36.79], [0.84, 4.16, 36.79], [-0.72, 1.74, 34.79], [-6.41, 7.17, 34.79], [0.89, 4.25, 34.79], [-4.8, 9.68, 34.79], [-6.35, 7.26, 32.8], [0.95, 4.34, 32.8], [-4.74, 9.77, 32.8], [-0.66, 1.83, 32.8], [1.01, 4.43, 30.81], [-4.68, 9.86, 30.81], [-0.6, 1.92, 30.81], [-6.3, 7.35, 30.81], [-4.62, 9.95, 28.82], [-0.54, 2.01, 28.82], [-6.24, 7.44, 28.82], [1.07, 4.52, 28.82], [-5.68, 5.45, 26.82], [-6.18, 7.54, 26.82], [-4.07, 7.95, 26.82], [-7.79, 5.03, 26.82], [-2.06, 5.37, 46.75], [0.05, 5.79, 46.75], [-3.67, 2.87, 46.75], [-1.56, 3.28, 46.75], [0.11, 5.88, 44.76], [-3.61, 2.96, 44.76], [-1.5, 3.37, 44.76], [-2.0, 5.46, 44.76], [-3.55, 3.05, 42.77], [-1.45, 3.47, 42.77], [-1.94, 5.56, 42.77], [0.17, 5.97, 42.77], [-1.39, 3.56, 40.77], [-1.88, 5.65, 40.77], [0.23, 6.06, 40.77], [-3.49, 3.14, 40.77], [-1.82, 5.74, 38.78], [0.28, 6.16, 38.78], [-3.43, 3.23, 38.78], [-1.33, 3.65, 38.78], [0.34, 6.25, 36.79], [-3.38, 3.32, 36.79], [-1.27, 3.74, 36.79], [-1.76, 5.83, 36.79], [-3.32, 3.41, 34.79], [-1.21, 3.83, 34.79], [-1.71, 5.92, 34.79], [0.4, 6.34, 34.79], [-1.15, 3.92, 32.8], [-1.65, 6.01, 32.8], [0.46, 6.43, 32.8], [-3.26, 3.5, 32.8], [-1.59, 6.1, 30.81], [0.52, 6.52, 30.81], [-3.2, 3.59, 30.81], [-1.1, 4.01, 30.81], [0.58, 6.61, 28.82], [-3.14, 3.68, 28.82], [-1.04, 4.1, 28.82], [-1.53, 6.19, 28.82], [-0.48, 2.1, 26.82], [-0.98, 4.19, 26.82], [1.13, 4.61, 26.82], [-2.59, 1.68, 26.82], [-4.66, 7.05, 46.75], [-2.55, 7.46, 46.75], [-6.27, 4.54, 46.75], [-4.16, 4.96, 46.75], [-2.49, 7.55, 44.76], [-6.21, 4.63, 44.76], [-4.1, 5.05, 44.76], [-4.6, 7.14, 44.76], [-6.15, 4.72, 42.77], [-4.05, 5.14, 42.77], [-4.54, 7.23, 42.77], [-2.43, 7.65, 42.77], [-3.99, 5.23, 40.77], [-4.48, 7.32, 40.77], [-2.37, 7.74, 40.77], [-6.09, 4.81, 40.77], [-4.42, 7.41, 38.78], [-2.32, 7.83, 38.78], [-6.03, 4.9, 38.78], [-3.93, 5.32, 38.78], [-2.26, 7.92, 36.79], [-5.98, 4.99, 36.79], [-3.87, 5.41, 36.79], [-4.36, 7.5, 36.79], [-5.92, 5.08, 34.79], [-3.81, 5.5, 34.79], [-4.31, 7.59, 34.79], [-2.2, 8.01, 34.79], [-3.75, 5.59, 32.8], [-4.25, 7.68, 32.8], [-2.14, 8.1, 32.8], [-5.86, 5.17, 32.8], [-4.19, 7.77, 30.81], [-2.08, 8.19, 30.81], [-5.8, 5.26, 30.81], [-3.7, 5.68, 30.81], [-2.02, 8.28, 28.82], [-5.74, 5.36, 28.82], [-3.64, 5.77, 28.82], [-4.13, 7.86, 28.82], [-3.08, 3.77, 26.82], [-3.58, 5.86, 26.82], [-1.47, 6.28, 26.82], [-5.19, 3.36, 26.82]], "relaxed_positions_A": [[-3.63, 6.09, 7.02], [-0.93, 3.93, 7.01], [-5.05, 5.01, 8.07], [-3.43, 7.52, 7.8], [-4.78, 7.23, 8.76], [0.19, 2.81, 8.77], [-6.48, 5.44, 9.45], [1.9, 4.59, 9.46], [1.61, 2.51, 10.27], [-2.29, 5.02, 10.3], [-0.13, 1.36, 11.16], [-4.44, 8.67, 11.16], [0.61, 3.65, 11.75], [-5.18, 6.38, 11.75], [-3.43, 7.52, 12.61], [-5.04, 5.02, 12.61], [-0.84, 4.57, 13.47], [-3.74, 5.46, 13.47], [-4.88, 7.96, 14.07], [0.31, 2.07, 14.07], [-2.29, 5.02, 14.93], [1.61, 2.51, 14.93], [1.47, 3.88, 15.79], [-6.05, 6.15, 15.79], [-3.29, 6.15, 16.39], [-1.28, 3.88, 16.39], [-5.04, 5.02, 17.25], [-3.43, 7.52, 17.25], [-4.74, 7.08, 18.11], [0.16, 2.95, 18.11], [-6.5, 5.46, 18.71], [1.92, 4.57, 18.71], [1.61, 2.51, 19.57], [-2.29, 5.02, 19.57], [-0.12, 1.37, 20.41], [-4.45, 8.65, 20.41], [0.68, 3.6, 21.1], [-5.25, 6.43, 21.1], [-3.53, 7.54, 21.91], [-5.12, 5.01, 21.89], [-0.8, 4.59, 22.72], [-3.78, 5.44, 22.72], [-4.77, 7.9, 23.78], [0.18, 2.12, 23.78], [-7.8, 5.01, 24.26], [-6.19, 7.52, 24.71], [1.34, 4.22, 24.83], [-5.92, 5.79, 24.82], [-1.34, 1.08, 7.02], [-3.21, 8.94, 7.01], [0.47, 5.01, 8.07], [-1.14, 2.51, 7.8], [-2.49, 2.21, 8.76], [-2.1, 7.83, 8.77], [-0.97, 5.44, 9.45], [-3.61, 4.59, 9.46], [-3.9, 2.51, 10.27], [-0.0, 0.0, 10.3], [-2.42, 6.38, 11.16], [-2.15, 3.65, 11.16], [-4.91, 3.65, 11.75], [0.33, 6.38, 11.75], [-1.14, 2.51, 12.61], [0.47, 5.02, 12.61], [-6.35, 4.57, 13.47], [1.77, 5.46, 13.47], [-2.6, 2.95, 14.07], [-1.98, 7.08, 14.07], [3.22, 5.02, 14.93], [-3.9, 2.51, 14.93], [-4.04, 3.88, 15.79], [-0.54, 6.15, 15.79], [-1.0, 1.14, 16.39], [-3.57, 8.89, 16.39], [0.47, 5.02, 17.25], [-1.14, 2.51, 17.25], [-2.45, 2.07, 18.11], [-2.13, 7.96, 18.11], [-0.98, 5.46, 18.71], [-3.59, 4.57, 18.71], [-0.68, 7.52, 19.57], [3.22, 5.02, 19.57], [-2.46, 6.39, 20.43], [-2.12, 3.64, 20.43], [-4.93, 3.68, 20.99], [0.35, 6.35, 20.99], [-1.05, 2.49, 21.91], [0.54, 5.02, 21.89], [-6.47, 4.54, 22.65], [1.89, 5.48, 22.65], [-2.57, 2.86, 23.23], [-2.0, 7.18, 23.23], [-2.29, 5.02, 24.02], [-0.67, 7.52, 24.11], [-3.71, 3.88, 24.96], [-0.86, 6.15, 24.96], [0.55, 3.72, 46.87], [-5.14, 9.15, 46.87], [-1.06, 1.21, 46.87], [-6.75, 6.64, 46.87], [-5.08, 9.24, 44.87], [-1.0, 1.3, 44.87], [-6.69, 6.73, 44.87], [0.61, 3.81, 44.87], [-0.94, 1.39, 42.88], [-6.63, 6.82, 42.88], [0.67, 3.9, 42.88], [-5.02, 9.33, 42.88], [-6.58, 6.91, 40.89], [0.73, 3.99, 40.89], [-4.96, 9.42, 40.89], [-0.88, 1.48, 40.89], [0.79, 4.08, 38.89], [-4.91, 9.51, 38.89], [-0.82, 1.57, 38.89], [-6.52, 7.0, 38.89], [-4.85, 9.6, 36.9], [-0.77, 1.66, 36.9], [-6.46, 7.1, 36.9], [0.85, 4.17, 36.9], [-0.71, 1.75, 34.91], [-6.4, 7.19, 34.91], [0.9, 4.26, 34.91], [-4.79, 9.69, 34.91], [-6.34, 7.28, 32.92], [0.96, 4.35, 32.92], [-4.73, 9.78, 32.92], [-0.65, 1.84, 32.92], [1.02, 4.43, 30.86], [-4.68, 9.86, 30.83], [-0.6, 1.93, 30.88], [-6.29, 7.35, 30.83], [-4.62, 9.95, 28.77], [-0.53, 1.98, 28.78], [-6.23, 7.45, 28.8], [1.07, 4.5, 28.8], [-5.68, 5.45, 26.74], [-6.2, 7.51, 26.6], [-3.96, 7.89, 26.85], [-7.8, 4.99, 26.61], [-2.05, 5.39, 46.87], [0.06, 5.81, 46.87], [-3.66, 2.88, 46.87], [-1.55, 3.3, 46.87], [0.12, 5.9, 44.87], [-3.6, 2.97, 44.87], [-1.49, 3.39, 44.87], [-1.99, 5.48, 44.87], [-3.54, 3.06, 42.88], [-1.44, 3.48, 42.88], [-1.93, 5.57, 42.88], [0.18, 5.99, 42.88], [-1.38, 3.57, 40.89], [-1.87, 5.66, 40.89], [0.24, 6.08, 40.89], [-3.48, 3.15, 40.89], [-1.81, 5.75, 38.89], [0.29, 6.17, 38.89], [-3.42, 3.24, 38.89], [-1.32, 3.66, 38.89], [0.35, 6.26, 36.9], [-3.37, 3.33, 36.9], [-1.26, 3.75, 36.9], [-1.75, 5.84, 36.9], [-3.31, 3.42, 34.91], [-1.2, 3.84, 34.91], [-1.7, 5.93, 34.91], [0.41, 6.35, 34.91], [-1.14, 3.93, 32.92], [-1.64, 6.02, 32.92], [0.47, 6.44, 32.92], [-3.25, 3.52, 32.92], [-1.59, 6.1, 30.88], [0.53, 6.52, 30.91], [-3.2, 3.59, 30.88], [-1.09, 4.0, 30.88], [0.59, 6.6, 28.87], [-3.15, 3.68, 28.86], [-1.05, 4.11, 28.83], [-1.53, 6.17, 28.86], [-0.6, 2.18, 26.85], [-1.04, 4.15, 26.79], [1.14, 4.61, 26.74], [-2.55, 1.7, 26.9], [-4.65, 7.06, 46.87], [-2.54, 7.48, 46.87], [-6.26, 4.55, 46.87], [-4.15, 4.97, 46.87], [-2.48, 7.57, 44.87], [-6.2, 4.64, 44.87], [-4.09, 5.06, 44.87], [-4.59, 7.15, 44.87], [-6.14, 4.73, 42.88], [-4.04, 5.15, 42.88], [-4.53, 7.24, 42.88], [-2.42, 7.66, 42.88], [-3.98, 5.24, 40.89], [-4.47, 7.33, 40.89], [-2.36, 7.75, 40.89], [-6.08, 4.82, 40.89], [-4.41, 7.42, 38.89], [-2.31, 7.84, 38.89], [-6.02, 4.92, 38.89], [-3.92, 5.33, 38.89], [-2.25, 7.93, 36.9], [-5.97, 5.01, 36.9], [-3.86, 5.42, 36.9], [-4.35, 7.51, 36.9], [-5.91, 5.1, 34.91], [-3.8, 5.51, 34.91], [-4.3, 7.6, 34.91], [-2.19, 8.02, 34.91], [-3.74, 5.61, 32.92], [-4.24, 7.7, 32.92], [-2.13, 8.11, 32.92], [-5.85, 5.19, 32.92], [-4.18, 7.78, 30.88], [-2.09, 8.19, 30.91], [-5.8, 5.27, 30.86], [-3.7, 5.69, 30.88], [-2.03, 8.29, 28.87], [-5.76, 5.35, 28.81], [-3.64, 5.77, 28.83], [-4.16, 7.84, 28.78], [-3.17, 3.8, 26.87], [-3.55, 5.87, 26.79], [-1.36, 6.29, 26.88], [-5.23, 3.29, 26.91]], "largest_force_eV_per_A": 0.06}, "run_times": ["structure search with the learned potential PET-MAD and D3 (228 atoms): 710 s on 16 vCPUs (AMD EPYC).", "r²SCAN+rVV10 potentials and edges of a bulk crystal in our DFT code, 2 runs (4 to 12 atoms): 5 to 7 s each on 16 vCPUs (AMD EPYC).", "HSE06 band edges of a bulk crystal in our DFT code, 2 runs (4 to 12 atoms): 26 to 29 s each on 16 vCPUs (Intel Xeon).", "r²SCAN+rVV10 relaxation of a slab in our DFT code (228 atoms): 2,313 s on 60 vCPUs (AMD EPYC).", "r²SCAN+rVV10 single point of a slab in our DFT code (228 atoms): 269 s on 60 vCPUs (AMD EPYC).", "r²SCAN+rVV10 relaxation of a slab in our DFT code, 2 runs (96 to 132 atoms): 73 to 800 s each on 16 vCPUs (AMD EPYC).", "r²SCAN+rVV10 single point of a slab in our DFT code, 2 runs (96 to 132 atoms): 24 to 349 s each on 16 vCPUs (AMD EPYC)."]}